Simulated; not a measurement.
{"formula": "Ba2HfTe2S2", "space_group": "I4/mmm", "property": "orbital make-up of the electronic states", "method": {"name": "r²SCAN+rVV10, with Löwdin's projections of the states", "program": "our DFT code", "known_error": "In our tests on 61 crystals, our DFT code and VASP agreed within 0.05 eV on a centre and 1 point on a share nine times in ten, but another choice of orbitals often changes a share by 10 to 60% of itself, and typically moves a centre by 0.1 eV, or by 0.3 for an early metal's d and 0.7 for a metal's p."}, "notes": ["Our DFT code projects the states on free atoms' orbitals, made orthogonal by Löwdin's method, and our own script averages over energy, so counts and shares are approximate.", "A shell's centre is the mean energy of the middle 80% of its filled states, over all its element's atoms, and its marks are the means around their 10% and 90% points. Its count includes its share of the bonds, so a formally empty shell has one too.", "Energies are from the valence-band top, and states are counted down to −17 eV. A shell may have gaps between its marks, so its centre is a mean and needn't be a level. Weight in a distant band can pull a mark far out, and the centre too.", "The shares of the highest filled and the lowest empty state are means over any states that are degenerate with them. Those within 0.3 eV can differ, since a flatter band nearby can outweigh that state.", "The rest of the states lies in shells that aren't named, such as most elements' outer s, or in no orbital, as between the atoms. Most metals' empty p shells aren't projected on, so their neighbours' counts and shares take in part of that weight.", "The empty d shell of Ba is projected on for the shares, and not for the counts.", "The d shell of Ba is wide enough to take in part of the neighbours' states, so its weight in the filled states can be too high.", "These states are calculated without spin–orbit coupling, which would split Ba 5p, Hf 5d and Te 5p, and could mix or swap the make-up of the band edges.", "The remaining notes are on the crystal's structure and ground state.", "The ground state's two gaps alone don't show whether spin–orbit coupling has inverted the bands.", "With spin–orbit coupling a gap in r²SCAN+rVV10 is usually too narrow, unless the bands are inverted, so it needn't be nearer the real one than the gap without."], "caution": "The crystal's structure or ground state is in some doubt; see the notes after the results.", "structure": {"cell": {"a": 4.995, "c": 17.385}, "sites": [["Ba", "4e", 0, 0, 0.3689], ["Hf", "2a", 0, 0, 0], ["Te", "4e", 0, 0, 0.1674], ["S", "4c", 0, 0.5, 0]], "relaxed_in": "r²SCAN+rVV10", "starting_structure": "a guess, made by putting other elements into another crystal's structure, and relaxing or resizing it with learned potentials"}, "values": {"filled_shells": {"Ba 5p": {"electrons_per_atom": 6.0, "centre_eV": -12.83, "lower_mark_eV": -13.3, "upper_mark_eV": -12.1}, "Hf 5d": {"electrons_per_atom": 2.8, "centre_eV": null, "lower_mark_eV": null, "upper_mark_eV": -1.6}, "Te 5s": {"electrons_per_atom": 1.8, "centre_eV": -9.88, "lower_mark_eV": -10.4, "upper_mark_eV": -9.3}, "Te 5p": {"electrons_per_atom": 5.1, "centre_eV": -1.38, "lower_mark_eV": -2.9, "upper_mark_eV": -0.5}, "S 3p": {"electrons_per_atom": 4.9, "centre_eV": -3.15, "lower_mark_eV": -4.9, "upper_mark_eV": -1.2}}, "shares_within_0.3_eV_of_the_valence_band_top_percent": {"Te 5p": 75, "S 3p": 17, "Ba 5d": 4, "Hf 5d": 2, "the rest": 2}, "shares_within_0.3_eV_of_the_conduction_band_bottom_percent": {"Hf 5d": 83, "Ba 5d": 8, "S 3p": 4, "the rest": 5}, "shares_of_the_highest_filled_state_percent": {"Te 5p": 75, "S 3p": 22, "Ba 5d": 1, "the rest": 2}, "shares_of_the_lowest_empty_state_percent": {"Hf 5d": 88, "Ba 5d": 8, "the rest": 4}}, "ground_state": {"method": "r²SCAN+rVV10", "program": "our DFT code", "energy_above_hull_meV_per_atom": 0, "magnetic_order": "none"}, "notes_on_the_results": {"notes": ["Part of Hf 5d lies far down, among the s bands, which pull its lower mark down to −11.3 eV, and can pull its centre too, which comes out at −3.94 eV, so neither is given as a value.", "The highest energy at which Ba 5p holds most of the states is −12.31 eV, with no empty range between that and the next filled states.", "The remaining notes are on the crystal's structure and ground state.", "In r²SCAN+rVV10, a gap as narrow as this crystal's is often half the real one, or less."]}, "run_times": {"this_property": ["Our DFT code, r²SCAN+rVV10 single point with density of states, 2 runs (7 atoms, 6×6×6 k-mesh, 12×12×12 k-mesh for the density of states): 14 to 17 s each on 16 vCPUs (AMD EPYC).", "Of these, the runs added for the analysis of the shells (methods run: r²SCAN+rVV10) used 3.7 vCPU-minutes.", "Of these, the runs added for the analysis of the band edges (methods run: r²SCAN+rVV10) used 4.5 vCPU-minutes.", "A calculation may also rest on runs that weren't added for it."]}}